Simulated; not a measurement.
{"material": "amorphous Si₆₅N₂₃H₇O₅ at 1.570 g/cm³", "nominal_atomic_percent": {"H": 7.0, "N": 23.0, "O": 5.0, "Si": 65.0}, "how_its_cells_were_made": "Learned potentials, and not DFT, cooled six melts of 100 to 160 atoms. What became of them is those potentials' outcome in so small a cell, and needn't hold for a real film.", "remarks": ["Some of these results are doubtful; see the notes after them."], "no_result": "Its thermal conductivity was to be calculated by the theory of Allen and Feldman, in r²SCAN+rVV10 by the DFT code. Our mean needs 3 amorphous cells with a value, and it had 0.", "notes_on_the_results": {"remarks": ["At this density 6 of the 6 melts ended with a large hole, or with no network that runs through the cell in all three directions, and are left out."]}}